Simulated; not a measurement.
{"series": "Pairs of Nb on a site of Sn with a defect on a site of Sn in rutile SnO2, at the charge +1", "what_changes": "the partner", "about": "These values are gathered from the members' own records, and the series may have further members that aren't given here. A pair of members is compared in the methods that have both. The methods disagree on it if two put it in opposite orders, each by more than any stated margin, and it's otherwise too close to tell if one is within that margin. Signs are counted likewise. A percentage is null where the mean size is within the margin. Agreement between methods doesn't show that they're right.", "quantities": [{"quantity": "the relaxation volume with the Fermi level tied to the conduction band's edge, in Å³", "methods_and_checks": ["Plane-wave PAW DFT, from supercells' stresses, with each method on its own lattice. Against measurements, and as a share of their mean size, HSE06 missed the volumes of 12 dopants in Si, Ge, GaAs and diamond by 20% on average, the pressure shifts of 16 levels in Si, Ge, GaAs and InP by 19%, and the traceless dipoles of 6 defects in Si and diamond by 26%, with every clear sign right. Most of those levels' shifts are largely the band's own. No other host was checked, and so no oxide or nitride."], "members": [{"member": "Al on a site of Sn", "HSE06": 0.0, "DD-r²SCAN": 0.5, "HSEsol": -0.1}, {"member": "Ga on a site of Sn", "HSE06": 3.8, "DD-r²SCAN": 3.8, "HSEsol": 3.3}, {"member": "In on a site of Sn", "HSE06": 11.8, "DD-r²SCAN": 11.9, "HSEsol": 11.3}, {"member": "Zn on a site of Sn", "HSE06": 10.1, "DD-r²SCAN": 9.9, "HSEsol": 9.2}], "agreement": {"margin": 0.7, "all methods": {"on_each_member's_sign": {"agree": 3, "disagree": 0, "too_close_to_tell": 1}, "on_each_pair's_order": {"agree": 6, "disagree": 0}}, "DD-r²SCAN against HSE06": {"on_each_member's_sign": {"agree": 3, "disagree": 0, "too_close_to_tell": 1}, "on_each_pair's_order": {"agree": 6, "disagree": 0}, "mean_difference": 0.1, "mean_absolute_difference_as_percent_of_the_mean_size": 3.1, "mean_absolute_difference_in_changes_between_members_as_percent_of_their_mean_size": 5.3}, "HSEsol against HSE06": {"on_each_member's_sign": {"agree": 3, "disagree": 0, "too_close_to_tell": 1}, "on_each_pair's_order": {"agree": 6, "disagree": 0}, "mean_difference": -0.5, "mean_absolute_difference_as_percent_of_the_mean_size": 7.8, "mean_absolute_difference_in_changes_between_members_as_percent_of_their_mean_size": 5.8}}}]}